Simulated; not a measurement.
{"film": "amorphous In–Ga–Zn oxide (In:Ga:Zn = 1:4:1)", "defect": "an added N₂ molecule", "series": "N₂ molecules in amorphous In–Ga–Zn oxide (In:Ga:Zn = 1:4:1), from site to site", "method": "Plane-wave PAW DFT in our DFT code, at the one k-point (¼, ¼, ¼) and at the film's own fixed lattice. r²SCAN found the structures, with the middle of a smooth cutoff at 330 eV in the searches and then at 540 eV. HSE06, DD-PBE0 and HISS are single points at those structures, at 510 eV. DD-PBE0 has 1/ε∞ = 0.294 of exact exchange, by the film's calculated ε∞, and HISS is a double range-separated hybrid. An even number of electrons was relaxed without spin, and then tested for a lower magnetic state in r²SCAN, but not in the hybrids. \"HSE06, relaxed\" is no single point, but has each structure converged again in HSE06. At each charge DFT relaxed starting structures about the site. Where a first round of those gave a form of the wanted sort, with an even number of electrons, a learned potential proposed more. The lowest form of that sort was taken, which needn't be the lowest in the cell. Where hops were searched, it then settled, step by step, into any lower minimum that it reaches with its charge kept, either over less than 0.2 eV or, if that minimum is no hop away, by a way no higher than its lowest hop. The film wasn't annealed about it. Only whole, neutral N₂ was searched. The first starts lay within about 3.5 Å of the chosen O, and were followed wherever they relaxed to. No dispersion correction was added, which would lower a molecule's energy in the film. Its turning and rattling are treated as harmonic vibrations, which is crude in a wide void. A hop moves the defect by over 1.5 Å, or changes which anions are bonded to each other. It keeps its charge all the way, and in r²SCAN has a barrier back of at least 0.15 eV. Ways on which the charge leaves for a band weren't aimed at, and don't count. A hop may only cross the void that it's in, and leaving that can take several times as much, so the lowest doesn't show how mobile it is. It starts beside its cell's widest void, so the barriers to leaving that are probably higher than those between narrower places. A hop's barrier is r²SCAN's highest saddle over the start, with no zero-point energy or correction for images. Where it has several, those within 0.1 eV of that one were tested too, and some lower ones, as where its prefactor is large. Its rate adds the waiting time over any of them that lengthens the wait by a quarter or more in some method. An untested one may still be the slowest. A rate is along that one way, and counts no time in any minimum but the start. A hop's end may fall further. A single hop may be undone, so these aren't the activation energies of diffusion. Climbing-image nudged elastic bands (NEBs) ran towards the likeliest neighbouring minima. A saddle was sought at each hump, and any that converged was relaxed down both sides, until saddles, or NEBs with no hump, joined the two ends, or a few rounds had run. The lowest hops found are given, with each sort of end in turn. Rates are from harmonic transition-state theory with quantum modes and no thermal expansion, times Skodje and Truhlar's tunnelling factor for a parabolic barrier. A prefactor is one saddle's rate divided by exp(−barrier/kT), so it includes the zero-point energy, which the barrier leaves out. Every method's rate has r²SCAN's prefactor, in which any other mode within 15 cm⁻¹ of zero counts as 15. The modes are the whole cell's, at the lower cutoff. Structures and charges are r²SCAN's. A way that was still unjoined after a few rounds of NEBs was dropped, unless those put it under every joined hop, in which case more were run. In, Ga and Zn count as bonded to O, F or N within 2.65, 2.35 and 2.5 Å, and to Cl within 0.35 more. Two anions are bonded within 2.1 Å, or 2.3 with Cl. A metal's count of O leaves out an added O₂. Its bond to O is broken or made if it passes that length by 0.15 Å on both sides.", "film's_making": "The film is modelled by 8 cubic, periodic and stoichiometric cells of 174 atoms, with no surface and no hydrogen of their own. A learned potential cooled each from a melt, at 10 K/ps from 1,900 to 700 K, at no pressure. r²SCAN relaxed the cells to zero pressure, though a cube keeps a shear stress of about 1 GPa, and aged them: it put a vacancy (neutral, and +2) or a proton at each O, or a hydride beside each metal atom, relaxed, undid that and relaxed again, and kept any form that was over 0.04 eV lower with no O–O or metal–metal bond. A wider search can still find lower ones. A sputtered or ALD film isn't made so, and its structure may differ.", "known_errors": "At 14 sites of seven such defects in two compositions, r²SCAN's search was repeated with about twice the starts and paths. Two, of F and Cl in an O's place, found lower starts and hadn't ended. Of the others' 14 lowest barriers, eight stayed within 0.05 eV, and six fell, by 3 to 23%, so a lower hop is often missed. Converged again in cells four times as large, in r²SCAN at the lower cutoff, 13 barriers moved by 0.06 eV (root mean square; 4% of their mean), and one of them by about 20%. Another, which moves 26 atoms, didn't converge there. At the same structures, 94 r²SCAN barriers, none of them O₂'s, differed in VASP by 0.05 eV (root mean square; 4% of their mean), and the oxide ion's by 9%. Against the RPA at the same structures, 131 barriers of F, Cl, N₂ and the oxide ion differed by 8% in r²SCAN, 4% in HSE06, 5% in DD-PBE0 and 14% in HISS (root mean squares, over their mean of 1.3 eV). These defects' prefactors weren't tested, and nor was the harmonic approximation.", "lab_check": "We know of no measured barrier or rate that is surely this defect's, so these values are unchecked.", "cell": {"atoms": "In12 Ga48 Zn12 O102", "side_Å": 12.91, "film's_density_g/cm³": 5.53}, "site": "cell 1, site 92, an O that was chosen beside its cell's widest void", "charges": [{"charge": "0", "start": {"it_is": "an N₂ molecule", "bonds": ["N–N at 1.095 Å"], "its_anions": [{"atom": "N", "its_metals_(and_how_many_O_each_has)": "Zn at 2.44 Å (4 O)", "Bader_charge_e": -0.09}, {"atom": "N", "its_metals_(and_how_many_O_each_has)": "none", "Bader_charge_e": 0.01}]}, "search": "12 relaxations at neighbouring places, 19 NEBs and 14 saddles, some of which may be the same", "hops": [{"hop": "N₂ moves to another place", "its_move_Å": 5.32, "saddles_on_the_way": 1, "film's_change": {"furthest_move": "N by 5.49 Å", "move_over_0.5_Å": "2 N", "bonds_broken": "1 Zn–O"}, "saddle": {"its_unstable_mode_moves_most": "N", "bonds": ["N–N at 1.097 Å"], "its_anions": [{"atom": "N", "its_metals_(and_how_many_O_each_has)": "none", "Bader_charge_e": -0.01}, {"atom": "N", "its_metals_(and_how_many_O_each_has)": "In at 2.61 Å (5 O)", "Bader_charge_e": -0.04}], "atoms_within_3.5_Å_of_the_moving_N_xyz": "N 0.00 0.00 0.00; N -0.95 -0.05 -0.55; O 2.05 0.48 -1.51; O -1.01 -1.81 1.59; O -0.94 1.91 1.70; In -2.13 0.21 1.76; Ga 0.78 -2.31 1.38; O -0.42 1.90 -2.10; O 0.21 -1.41 -2.49; O 2.04 -2.13 -0.02; Ga 0.58 0.41 -2.88; Ga -0.21 3.10 -0.68; O 1.24 3.08 0.46; Ga 1.29 -2.63 -1.69; O 1.17 -1.43 2.97", "imaginary_wavenumber_cm⁻¹": 70}, "end": {"it_is": "an N₂ molecule", "bonds": ["N–N at 1.092 Å"], "its_anions": [{"atom": "N", "its_metals_(and_how_many_O_each_has)": "In at 2.60 Å (6 O)", "Bader_charge_e": -0.1}, {"atom": "N", "its_metals_(and_how_many_O_each_has)": "none", "Bader_charge_e": -0.02}]}, "end_over_the_start_eV": {"r²SCAN": 0.83, "HSE06": 0.85, "DD-PBE0": 0.86, "HISS": 0.86, "HSE06, relaxed": 0.85}, "barrier_eV": {"r²SCAN": 2.17, "HSE06": 2.13, "DD-PBE0": 2.13, "HISS": 2.21, "HSE06, relaxed": 2.13}, "barrier's_range_across_methods": {"eV": 0.08, "percent_of_their_mean": 4}, "repeats": [{"method": "Exact exchange with RPA correlation in our DFT code, on r²SCAN's orbitals, with a screening cutoff of 200 eV and at the same k-point and structures. The program warns of so coarse a mesh, but in one InGaZnO₄ cell a 2×2×2 one moved a level and two barriers of vacancies or H by under 0.01 eV (about 1% of a barrier).", "barrier_eV": 2.08}], "zero-point_change_eV": 0.02, "rates": {"100 °C": {"prefactor_THz": 2.4, "log10_of_the_rate_per_second": {"r²SCAN": -16.9, "HSE06": -16.4, "DD-PBE0": -16.4, "HISS": -17.5, "HSE06, relaxed": -16.4}, "range_in_decades": 1.1}, "250 °C": {"prefactor_THz": 2.6, "log10_of_the_rate_per_second": {"r²SCAN": -8.5, "HSE06": -8.1, "DD-PBE0": -8.1, "HISS": -8.9, "HSE06, relaxed": -8.1}, "range_in_decades": 0.8}, "400 °C": {"prefactor_THz": 2.7, "log10_of_the_rate_per_second": {"r²SCAN": -3.8, "HSE06": -3.5, "DD-PBE0": -3.5, "HISS": -4.1, "HSE06, relaxed": -3.5}, "range_in_decades": 0.6}}}], "barriers_of_the_other_hops_that_were_found,_in_r²SCAN_at_the_lower_cutoff_eV": [2.42, 2.47, 3.44]}], "note_on_the_runs": "A run of rough relaxations has up to four, with the time of all and the steps of the longest.", "run_times": ["rough r²SCAN relaxations of a search, in our DFT code, 3 runs (176 atoms): 656 to 1,696 s each on 4 vCPUs (AMD EPYC, Intel Xeon).", "rough r²SCAN bands, with their saddles and descents, in our DFT code, 19 runs (176 atoms): 324 to 5,763 s each on 4 vCPUs (AMD EPYC, AMD EPYC 9755, Intel Xeon).", "r²SCAN saddle search and single point, in our DFT code (176 atoms): 328 s on 8 vCPUs (AMD EPYC 9755).", "single points in HSE06, DD-PBE0, HISS, with the search for lower states, in our DFT code, 2 runs (176 atoms): 39 to 80 s each on one H100.", "HSE06 saddle search and single point, in our DFT code (176 atoms): 34 s on one H100.", "r²SCAN relaxation and single point, in our DFT code (176 atoms): 343 s on 8 vCPUs (Intel Xeon 6975P-C).", "HSE06 relaxation and single point, in our DFT code (176 atoms): 27 s on one H100.", "the whole cell's rough r²SCAN force constants, by finite differences, in our DFT code, 2 runs (176 atoms): 214 s each on one H100.", "single point with r²SCAN, then the RPA, in our DFT code, 2 runs (176 atoms): 93 to 103 s each on one H100."]}